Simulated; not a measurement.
{"formula": "Ca2Ni7InP3", "space_group": "I-4m2", "property": "Bader charges", "method": {"name": "r²SCAN, with Bader's analysis of the density", "program": "our DFT code", "known_error": "In our tests on over 100 crystals, our DFT code's and VASP's mean charges of an element differed by 0.01 e in the median, and by about 0.3 e at most, in perchlorates, where our DFT code's match a calculation with all the electrons."}, "notes": ["Sites are numbered by element in the order of the structure's list, and are given only where an element's atoms differ by 0.05 e or more.", "A Bader charge is not an oxidation state: in a salt it's usually smaller, and in an alloy it also counts how the atoms share the space.", "Our own script averages the atoms' charges, and gives any maximum of the density on a bond between two like atoms of a non-metal or metalloid to those atoms.", "Electrons between the atoms, as in an electride, count as an atom's unless the density has a maximum there."], "caution": "The crystal's structure or ground state is in some doubt; see the notes after the results.", "values": {"mean_charges_e": {"Ca": 1.38, "Ni": -0.11, "In": 0.48, "P": -0.81}, "charges_of_unlike_sites_e": {"Ni1": -0.12, "Ni2": -0.15, "Ni3": -0.1, "Ni4": -0.1, "P1": -0.91, "P2": -0.76}, "mean_basin_volumes_Å3": {"Ca": 12.0, "Ni": 13.3, "In": 14.9, "P": 17.7}}, "structure": {"cell": {"a": 3.884, "c": 24.498}, "sites": [["Ca", "4e", 0, 0, 0.3365], ["Ni", "2a", 0, 0, 0], ["Ni", "4e", 0, 0, 0.2095], ["Ni", "4f", 0, 0.5, 0.0707], ["Ni", "4f", 0, 0.5, 0.5714], ["In", "2b", 0, 0, 0.5], ["P", "2c", 0, 0.5, 0.25], ["P", "4e", 0, 0, 0.1181]], "relaxed_in": "r²SCAN", "starting_structure": "a guess, made by putting other elements into a structure that a learned potential had relaxed, and scaling its cell"}, "ground_state": {"method": "r²SCAN", "program": "our DFT code", "energy_above_hull_meV_per_atom": 10, "magnetic_order": "antiferromagnetic", "kind_of_order_is_decided_in_this_method": false}, "notes_on_the_results": {"notes": ["The remaining notes are on the crystal's structure and ground state.", "The magnetic order is undecided, since the lowest states are too close to rank with confidence. Only some starts reach its moments, and DFT often gives such a metal moments that the real one lacks, so this one's may not be real."]}, "run_times": {"this_property": ["Our DFT code, r²SCAN single point with Bader charges (26 atoms, 256 k-points, spin-polarised): 9.9 min on 16 vCPUs (Intel Xeon)."]}}